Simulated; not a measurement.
{"formula": "Cu3ScTe3", "space_group": "R-3", "property": "effective masses", "method": {"name": "r²SCAN without spin–orbit coupling or phonons, as the bare bands' conductivity masses, averaged over each edge's carriers at 300 K", "program": "The DFT code and BoltzTraP2 26.3.1", "known_error": "In our tests against HSE06 with spin–orbit coupling, r²SCAN's mean masses were 8% off for the electrons of 12 semiconductors and 13% off for the holes of nine, which were mostly too light."}, "notes": ["A carrier's mass is the harmonic mean over directions.", "The distance to the next band is the least at one k-point, among the states within 0.1 eV of the edge.", "Spin–orbit coupling on its heavy atoms can change the masses markedly.", "Spin–orbit coupling splits a degenerate valence top, and can make the holes' density-of-states mass lighter.", "Coordinates of k are in the reciprocal axes of the conventional cell.", "The remaining notes are on the crystal's structure and ground state.", "r²SCAN puts Cu's and Ag's filled d levels too high, so such a compound's gap is typically 0.6 to 1.1 eV too narrow, and can close.", "With spin–orbit coupling a gap in r²SCAN is usually too narrow, so it needn't be nearer the real one than the gap without."], "structure": {"cell": {"a": 7.267, "c": 20.733}, "sites": [["Sc", "6c", 0, 0, 0.1587], ["Cu", "18f", 0.0251, 0.3668, 0.6296], ["Te", "18f", 0.0103, 0.329, 0.4213]], "relaxed_in": "r²SCAN", "starting_structure": "a guess, made by putting other elements into a known structure and scaling its cell"}, "values": {"electron_mass_mₑ": 1.1, "electron_masses_by_direction_mₑ": {"in the ab plane": 1.1, "along c": 1.1}, "electron_density_of_states_mass_mₑ": 3.4, "effective_density_of_conduction_states_at_300_K_per_cm3": 1.6e+20, "conduction_bottom_at": "near k = (0.47, 0.06, 0.37)", "distance_to_the_next_conduction_band_eV": 0.02, "hole_mass_mₑ": 0.37, "hole_masses_by_direction_mₑ": {"in the ab plane": 0.31, "along c": 0.65}, "hole_density_of_states_mass_mₑ": 0.71, "effective_density_of_valence_states_at_300_K_per_cm3": 1.5e+19, "valence_top_at": "Γ", "distance_to_the_next_valence_band_eV": 0.0}, "ground_state": {"method": "r²SCAN", "program": "dft", "energy_above_hull_meV_per_atom": 48, "magnetic_order": "none"}, "notes_on_the_results": {"notes": ["Two bands meet at the valence top, to within 5 meV."]}, "run_times": {"this_property": ["r²SCAN single point with band energies, 6 runs (14 atoms, 81 k-points): from 9 s (bands at 35 k-points) to 48 s (bands at 261 k-points) on 16 vCPUs (AMD EPYC), summing to 3.3 min.", "r²SCAN single point with band energies (14 atoms, 81 k-points, bands at 1 k-point): 18 s on 4 vCPUs (AMD EPYC).", "BoltzTraP2, band interpolation and Boltzmann transport (14 atoms, 6 bands, 788 irreducible k-points): 25 s on 4 vCPUs (Intel Xeon).", "Together these used 55 vCPU-minutes."]}}